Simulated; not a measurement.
{"property": "local vibrational modes of a defect", "host": "α-quartz SiO₂", "formula": "SiO2", "defect": "an interstitial O", "symbol": "O_i", "charge": "-1", "space_group_of_the_host": "P3_221", "series": ["Local modes of an interstitial atom in α-quartz SiO₂", "Local modes of O_i in α-quartz SiO₂, by charge", "Local modes of O_i(-1) across hosts"], "method": "Every value is calculated by DFT, and not measured, in the plane-wave PAW program VASP 6.6.1, and is in the meta-GGA r²SCAN unless it's under another method's name. The cell has 72 sites, on the lattice of r²SCAN in our DFT code, with one mean-value k-point, a cutoff of 500 eV and the PAW files O_GW_new and Si. Its charge has a uniform background, and its forces no correction for that. Each run began with a rough one in PBEsol, from neutral atoms, whose mismatch in charge can set off a BRMIX warning there. The form and spin that it starts from were the lowest at this charge in HSE06, in a search of many sites, shapes and spins in our DFT code, on an earlier build, in which this charge is stable for some Fermi levels. That leaves out states whose carrier spreads into the host's bands. Such a search misses a lower form in about 4% of cases. r²SCAN relaxed that start, and moved the light atom (O#1) by ±0.02 Å along three axes. The other force constants began as the perfect supercell's in r²SCAN, with guessed springs for new bonds. Those that a local mode needs were then calculated, by further moves along it, until at least 95% of it lay along calculated moves. That analysis is by our own code. To compare methods, the screened hybrid HSE06 and the GGAs PBEsol and RPBE were each set to relax the defect in that cell, and to move one light atom there along its stiffest axis. All keep that one lattice. Each method's own would change its values. There is no dispersion term, spin–orbit coupling, temperature or zero-point expansion of the lattice.", "lab_check": "For modes of heavier atoms, r²SCAN passed a check against 45 measured lines in semiconductors, with none in an oxide. It found no mode for one. Its harmonic values of the rest were 2.0% off on average and 9% at worst, and its changes between defects in one host were 8% off, with the right sign in 269 of the 270 that were over 3%. HSE06 was about 2% off, and PBEsol and RPBE 3 to 4% too low. Over both H and heavier atoms, 45 isotope shifts were 4.6% off. Most of the measured lines were read in abstracts, reviews and tables, and no mode in a gap of the host's bands was among them.", "known_error": "In 95 defects in oxides, nitrides and other crystals with wide gaps, a cell of about twice this size changed local modes by 0.5% on average and 2.6% at most, but for one that relaxed otherwise. A 2×2×2 k-mesh changed those of about 120 defects by 0.2% on average and 3% at most. Harder PAW files at 950 eV changed 115 defects' modes by 0.5% on average and 7% at most. Moving every atom changed three defects' by at most 0.2%. A mode near a band's edge can count as local in one cell and not in another, and one can be missed if it's weakly localised, above all in a gap, or if it lies mostly on a displaced neighbour. Under 1,000 cm⁻¹ HSE06's values, which come from its forces, are now and then rough. ", "definitions": "A local mode here lies outside the perfect crystal's phonon bands (over 1% above their top, or in a gap and 2.5% clear of them), and has at least 30% of its kinetic energy on the light atoms and their neighbours. The defect's other atoms may have modes of their own, which are given apart, and only where they were calculated and lie over 2% above the bands. The point group is that of the atoms within about 3 Å of the defect, to 0.05 Å. Modes that it makes degenerate are given as one, at their mean, since the cell's shape and its k-points can split them, and can lower the point group too. Wavenumbers are harmonic unless they're called anharmonic, and are for each element's commonest isotope. Whether a mode shows in infrared absorption or Raman scattering isn't calculated. A light atom's force constants and own wavenumbers are with every other atom held, along its three principal axes, and aren't lines of a spectrum. Its quartiles are those of the wavenumbers among which its kinetic energy along that axis is shared once all atoms move. Inside the host's bands these are rough, since they rest mostly on the perfect crystal's force constants, and are no sharp lines. A small v is a vacancy.", "structure_in_r²SCAN": {"shape": "One O lies between the sites, with 2 Si at 1.71 to 1.83 Å and 1 O at 1.99 Å.", "point_group": "C1", "atoms_Å": {"O#1": "0.000 0.000 0.000", "Si#2": "-1.531 0.603 -0.455", "Si#3": "-0.347 -1.242 1.296", "O#4": "-1.567 -0.060 1.223"}, "largest_force_left_eV/Å": 0.008}, "electrons_in_r²SCAN": {"net_spin_μB": 1, "moments_in_the_atoms'_spheres_μB": {"O#1": 0.48, "O#4": 0.43}, "least_gap_within_one_spin_at_the_k_point_eV": 2.69, "energies_of_other_net_spins_above_it_unrelaxed_eV": {"3 μB": 6.83}}, "top_of_the_host's_phonon_bands_in_r²SCAN": "1226 cm⁻¹, from the force constants of a perfect cell of 144 sites. Those lack the long-range field of the longest longitudinal optical waves, which may lie higher, or in a gap. Without that field a gap among the optical bands can also close, and a mode in it then isn't listed.", "local_modes": "In r²SCAN none was found about O#1, whose motion is shared among the host's own modes, or only weakly localised.", "light_atoms_in_r²SCAN": [{"atom": "O#1", "neighbours_Å": {"Si#2": 1.707, "Si#3": 1.828, "O#4": 1.989}, "principal_axes": [{"axis": "0.97 -0.23 -0.06", "force_constant_eV/Å²": 25.3, "own_wavenumber_cm⁻¹": 655, "quartiles_cm⁻¹": [490, 630, 830]}, {"axis": "-0.07 -0.54 0.84", "force_constant_eV/Å²": 18.5, "own_wavenumber_cm⁻¹": 560, "quartiles_cm⁻¹": [410, 550, 630]}, {"axis": "-0.22 -0.81 -0.54", "force_constant_eV/Å²": 5.01, "own_wavenumber_cm⁻¹": 292, "quartiles_cm⁻¹": [130, 210, 350]}]}], "own_wavenumber_of_O#1_along_its_stiffest_axis": {"by_method_cm⁻¹": {"r²SCAN": 655, "HSE06": 658, "PBEsol": 644, "RPBE": 640}, "methods'_range_as_%_of_their_mean": 2.8}, "bonds_by_method_Å": {"O#1–Si#2": {"r²SCAN": 1.707, "HSE06": 1.705, "PBEsol": 1.712, "RPBE": 1.719}}, "host_crystal": {"primitive_cell_Å": ["4.9192 0.0000 0.0000", "-2.4596 4.2602 0.0000", "0.0000 0.0000 5.4160"], "supercell_matrices": {"72 sites": [[-1, -2, -1], [1, 2, -1], [2, 0, -1]]}}, "run_times": ["r²SCAN relaxation, force constants and local modes, in VASP, in the small cell (73 atoms): 3,131 s on 16 vCPUs (AMD EPYC).", "HSE06 relaxation and displacements, in VASP, in the small cell (73 atoms): 3,560 s on 32 vCPUs (AMD EPYC).", "PBEsol relaxation and displacements, in VASP, in the small cell (73 atoms): 490 s on 16 vCPUs (Intel Xeon).", "RPBE relaxation and displacements, in VASP, in the small cell (73 atoms): 567 s on 16 vCPUs (AMD EPYC).", "r²SCAN single point at another spin, in VASP, in the small cell (73 atoms): 209 s on 16 vCPUs (AMD EPYC)."]}